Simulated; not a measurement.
{"formula": "La2CuP2O", "space_group": "C2/m", "property": "lattice thermal conductivity", "of": {"temperature_K": 300}, "method": {"name": "the phonons' Boltzmann equation with three-phonon, four-phonon and isotope scattering but none by electrons, and wave-like tunnelling between branches, on forces from r²SCAN", "program": "The DFT code, phono3py 4.13 and FourPhonon 1.3, with our own scripts for the force constants", "known_error": "In our test of r²SCAN near 300 K on 44 crystals that are bonded in three dimensions, it lay typically 13% above single crystals' measured values and 50% above polycrystals', and one in ten was off by a factor of 2. None of those was a metal or a magnet, or held hydrogen."}, "notes": ["The crystal is taken as perfectly ordered, and any mixing of its elements on one kind of site, as in a solid solution, would usually lower the conductivity, and greatly if their masses differ widely.", "The conductivity is a mean over directions, for the perfect lattice as it is at 0 K, whether or not that survives to this temperature.", "The force constants were fitted to the forces in 118 randomly displaced supercells, without the long-range forces of Born charges, for which the crystal's gap in r²SCAN is too narrow.", "The strongest bonds set the cubic forces' share, which says little of a loosely held atom.", "The carriers' medians are weighted by the heat that each mode carries, and that of the free path needn't be the product of the other two. These medians follow whichever modes still carry the heat, so more scattering can raise them.", "The carriers' speed along a direction is only its part that way, and the figures that name no direction are of the mean.", "Branches are counted from the lowest at each wavevector.", "The phonons' mesh has 1,050 wavevectors, and a listed mode's share of the heat is that of all its equivalent wavevectors together. The modes nearest Γ also stand for the longer waves that the mesh misses, so their shares, and those of the lowest frequencies, depend on the mesh.", "Tunnelling between branches is in the conductivity, and is left out of the shares of the heat and of the medians.", "As calculated, the crystal has no gap, or one of under 0.1 eV. Heat that electrons carry, which is most of a good metal's, is left out, and so is their scattering of phonons.", "An element's sites are numbered in the order in which the structure lists them.", "The heat capacity and the diffusivity too are the vibrations' alone.", "Wavevectors q are in the reciprocal axes of the conventional cell.", "The remaining notes are on the crystal's structure and ground state.", "r²SCAN puts Cu's and Ag's filled d levels too high, so such a compound's gap is typically 0.6 to 1.1 eV too narrow, and can close."], "structure": {"cell": {"a": 15.122, "b": 4.153, "c": 10.043, "beta": 129.88}, "sites": [["La", "4i", 0.1287, 0, 0.4516], ["La", "4i", 0.173, 0, 0.1131], ["Cu", "4i", 0.4056, 0, 0.1897], ["P", "4i", 0.1437, 0, 0.7737], ["P", "4i", 0.4651, 0, 0.8632], ["O", "4i", 0.2776, 0, 0.424]], "relaxed_in": "r²SCAN", "starting_structure": "a guess, made by putting other elements into another crystal's structure, and relaxing or resizing it with learned potentials"}, "values": {"conductivity_W_per_m_K": 4.7, "conductivity_by_axis_W_per_m_K": {"a": 3.6, "b": 7.4, "c": 4.0}, "principal_conductivities_W_per_m_K": [2.6, 4.1, 7.4], "isotopically_pure_conductivity_W_per_m_K": 4.7, "conductivity_in_100_nm_grains_W_per_m_K": 3.1, "conductivity_by_axis_within_one_100_nm_grain_W_per_m_K": {"a": 2.1, "b": 5.2, "c": 2.4}, "frequency_below_which_heat_is_carried_in_100_nm_grains_cm-1": {"50%": 70, "90%": 156}, "percent_of_heat_by_the_lowest_three_branches_in_100_nm_grains": 61, "lattice_thermal_diffusivity_mm2_per_s": 2.5, "isochoric_heat_capacity_MJ_per_m3_K": 1.87, "heat_carriers": {"median_free_path_nm": 39, "median_speed_km_per_s": 2.6, "median_lifetime_ps": 13, "percent_of_heat_capacity_that_carries_half_the_heat": 0.95}, "heat_carriers_along_the_best_direction": {"median_speed_km_per_s": 1.9, "median_lifetime_ps": 10, "percent_of_heat_capacity_that_carries_half_the_heat": 1.2}, "heat_carriers_along_the_worst_direction": {"median_speed_km_per_s": 1.8, "median_lifetime_ps": 15, "percent_of_heat_capacity_that_carries_half_the_heat": 0.4}, "frequency_below_which_heat_is_carried_cm-1": {"50%": 53, "90%": 133}, "percent_of_heat_by_frequency_cm-1": {"0 to 20": 9, "20 to 40": 28, "40 to 60": 20, "60 to 80": 17, "80 to 100": 9, "100 to 120": 5, "120 to 140": 4, "140 to 160": 2, "160 to 180": 1, "over 180": 5}, "percent_of_heat_by_branch": {"1": 19, "2": 27, "3": 27, "4": 4, "5": 3, "6": 2, "7 to 36": 17}, "modes_that_carry_the_most_heat": [{"branch": 3, "at": "q = (1/5, 1/15, −1/7)", "equivalent_wavevectors": 4, "frequency_cm-1": 40, "speed_km_per_s": 5.2, "lifetime_ps": 50, "percent_of_heat": 3.1}, {"branch": 3, "at": "q = (0, 1/15, 0)", "equivalent_wavevectors": 2, "frequency_cm-1": 30, "speed_km_per_s": 5.5, "lifetime_ps": 70, "percent_of_heat": 2.9}, {"branch": 3, "at": "q = (1/5, 0, −1/7)", "equivalent_wavevectors": 2, "frequency_cm-1": 27, "speed_km_per_s": 5.3, "lifetime_ps": 69, "percent_of_heat": 2.4}, {"branch": 2, "at": "q = (0, 1/15, 0)", "equivalent_wavevectors": 2, "frequency_cm-1": 17, "speed_km_per_s": 3.2, "lifetime_ps": 170, "percent_of_heat": 2.4}, {"branch": 3, "at": "q = (1/5, 0, 0)", "equivalent_wavevectors": 2, "frequency_cm-1": 26, "speed_km_per_s": 4.8, "lifetime_ps": 54, "percent_of_heat": 1.7}, {"branch": 2, "at": "q = (1/5, 0, −1/7)", "equivalent_wavevectors": 2, "frequency_cm-1": 16, "speed_km_per_s": 3.1, "lifetime_ps": 140, "percent_of_heat": 1.7}, {"branch": 3, "at": "q = (0, 1/15, 1/7)", "equivalent_wavevectors": 4, "frequency_cm-1": 40, "speed_km_per_s": 4.8, "lifetime_ps": 26, "percent_of_heat": 1.4}, {"branch": 3, "at": "q = (0, 0, 1/7)", "equivalent_wavevectors": 2, "frequency_cm-1": 30, "speed_km_per_s": 4.8, "lifetime_ps": 44, "percent_of_heat": 1.4}], "heat_capacity_weighted_anharmonic_linewidth_percent_of_frequency": 1.6, "cubic_forces_at_classical_thermal_displacements_percent_of_harmonic": 18, "four_phonon_percent_of_heat_carrying_phonons_scattering": 5, "tunnelling_percent_of_conductivity": 3}, "ground_state": {"method": "r²SCAN", "program": "dft", "energy_above_hull_meV_per_atom": 0, "magnetic_order": "none"}, "notes_on_the_results": {"notes": ["The direction of the lowest principal value lies 14° from the normal to b and c.", "The conductivity would be 5% higher without four-phonon scattering, and 3% lower in the relaxation-time approximation.", "Our own correction for the longest sound waves, which phono3py's mesh samples poorly, gives 11% of the conductivity.", "The grains' walls are taken to scatter every phonon. The conductivity in grains includes 0.16 W/(m K) of tunnelling, which was calculated again with the walls' scattering added to the modes' widths. The values by axis within one grain include tunnelling.", "Tunnelling isn't calculated again for the mean values without four-phonon scattering and with one isotope of each element, but is held at 0.16 W/(m K).", "By the fitted force constants, the lowest optical mode at Γ is 84 cm⁻¹, with 54% of its kinetic energy on Cu and 39% on La (27% on La2 and 13% on La1); and the lowest mode of the waves that double the cell, at the zone-boundary point q = (1, 0, 0), is 43 cm⁻¹, moving the atoms mostly along b, with 65% of its kinetic energy on La (41% on La1 and 24% on La2), 20% on P (15% on P2) and 11% on Cu. A mode can be low because its atoms are heavy, so these shares needn't show which atom is held most loosely.", "A separate calculation of its harmonic spectrum, by frozen waves, found no imaginary mode at its own wavevectors."]}, "run_times": {"this_property": ["Drawing of randomly displaced supercells: 2 s on 4 vCPUs (AMD EPYC).", "r²SCAN single point, 122 runs: from 16 s (36 atoms, 3×3×3 k-mesh) to 99 s (60 atoms, 48 k-points) on 16 vCPUs (AMD EPYC), summing to 73 min.", "phono3py and FourPhonon, phonon Boltzmann transport with three-phonon scattering and randomly sampled four-phonon processes, after a fit of force constants to given forces (12 atoms, 1,050 three-phonon q-points): 7.1 min on 16 vCPUs (AMD EPYC).", "Together these used 21 vCPU-hours."]}}